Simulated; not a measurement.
{"material": "amorphous Al₃₈Si₃₀Ta₂₅Y₇ oxide", "family": "silicate, aluminate and oxynitride glasses", "design": {"Al": 38, "Mg": 0, "Sr": 0, "La": 0, "Y": 7, "Sc": 0, "Ta": 25, "Ti": 0, "nitrogen": 0}, "nominal_atomic_percent": {"Al": 13.1, "Si": 10.35, "Ta": 8.62, "Y": 2.41, "O": 65.52}, "method": "One small cell of this glass, which a learned potential quenched from the melt. r²SCAN in the DFT code relaxed the atoms without spin, in a cell whose volume the potential had set, and HSE06 was run on the result. A gap lies between a cell's highest filled and lowest empty levels at Γ, so tail and defect states count. The formation energy is from the elements' crystals and O₂ and N₂ molecules, with no correction. The quench is many orders of magnitude faster than any real melt's, and the glass has no hydrogen or pores, so a deposited film may be denser or lighter. This composition may crystallise or unmix when it is really melted.", "check_against_measurements": "None of these values has been checked against measurements.", "atoms_in_the_cell": {"Al": 11, "O": 53, "Si": 8, "Ta": 7, "Y": 2}, "shows_crystalline_order": false, "formation_energy_ev_per_atom": -3.041, "r2scan_gap_ev": 4.267, "hse06_gap_ev": 5.449, "relaxation": {"converged": true, "steps": 10, "energy_change_ev": -0.186, "largest_force_left_ev_per_angstrom": 0.025}, "structure_from_the_learned_potential": {"cubic_cell_side_angstrom": 10.486, "positions_angstrom": {"Al": [[8.805, 5.122, 8.834], [5.746, 6.44, 8.131], [2.176, 7.3, 3.355], [8.465, 4.436, 1.499], [0.569, 1.884, 5.198], [6.198, 5.384, 3.047], [8.558, 0.467, 5.14], [6.92, 6.945, 0.32], [2.249, 2.37, 7.721], [1.319, 4.537, 5.201], [5.247, 9.656, 1.126]], "O": [[10.301, 5.456, 5.32], [6.523, 0.358, 0.998], [8.555, 7.598, 5.524], [1.741, 5.087, 0.525], [3.723, 1.414, 7.708], [6.168, 8.329, 4.841], [2.772, 7.458, 1.692], [1.827, 5.594, 3.615], [3.659, 3.769, 5.186], [0.058, 4.072, 8.723], [5.092, 5.406, 6.874], [2.939, 3.451, 2.503], [8.768, 1.814, 8.408], [4.234, 6.659, 9.151], [1.781, 7.71, 9.346], [9.83, 5.074, 2.436], [7.89, 2.892, 2.088], [8.722, 7.528, 2.722], [4.899, 9.491, 2.864], [5.091, 6.7, 3.163], [7.134, 6.079, 9.265], [1.876, 10.27, 2.978], [9.717, 9.838, 2.179], [4.178, 1.604, 3.748], [1.209, 1.768, 9.013], [2.048, 0.764, 5.415], [3.764, 9.657, 0.146], [3.381, 8.296, 4.352], [9.126, 2.013, 5.843], [7.561, 5.358, 4.147], [5.484, 7.933, 0.601], [7.75, 9.931, 6.331], [0.017, 7.884, 0.658], [0.644, 8.155, 3.741], [2.335, 5.577, 6.382], [8.218, 4.227, 7.414], [7.099, 5.615, 1.497], [6.018, 10.367, 8.615], [9.089, 0.998, 0.24], [3.209, 3.884, 7.962], [10.236, 0.225, 4.549], [6.55, 7.815, 7.388], [1.227, 3.011, 6.419], [4.682, 10.261, 5.719], [10.006, 6.5, 8.912], [5.414, 3.89, 3.197], [9.98, 9.182, 8.816], [0.367, 2.838, 1.101], [7.724, 0.537, 3.64], [8.005, 8.439, 0.414], [8.739, 4.073, 10.306], [6.68, 2.107, 6.793], [0.797, 3.186, 3.996]], "Si": [[7.229, 8.366, 6.057], [9.237, 8.388, 1.491], [0.129, 7.898, 9.495], [3.702, 4.686, 6.582], [4.968, 8.133, 3.817], [8.22, 2.666, 7.101], [4.056, 3.235, 3.645], [0.406, 9.725, 3.393]], "Ta": [[10.183, 2.53, 9.808], [3.327, 0.048, 4.317], [5.34, 0.773, 7.179], [8.01, 1.079, 1.872], [1.238, 4.265, 2.119], [9.115, 6.313, 4.211], [3.442, 7.837, 0.012]], "Y": [[8.144, 10.189, 9.099], [1.734, 5.437, 8.798]]}}, "structure_relaxed_by_dft": {"cubic_cell_side_angstrom": 10.486, "positions_angstrom": {"Al": [[8.826, 5.112, 8.845], [5.748, 6.452, 8.117], [2.164, 7.31, 3.344], [8.465, 4.41, 1.497], [0.595, 1.896, 5.195], [6.198, 5.384, 3.074], [8.551, 0.489, 5.132], [6.896, 6.931, 0.339], [2.301, 2.393, 7.74], [1.294, 4.537, 5.195], [5.245, 9.643, 1.146]], "O": [[10.221, 5.344, 5.358], [6.52, 0.347, 0.967], [8.58, 7.597, 5.524], [1.68, 5.12, 0.539], [3.786, 1.445, 7.669], [6.175, 8.289, 4.831], [2.79, 7.466, 1.674], [1.746, 5.625, 3.617], [3.652, 3.798, 5.169], [0.065, 4.052, 8.719], [5.073, 5.458, 6.835], [2.976, 3.573, 2.48], [8.804, 1.812, 8.401], [4.255, 6.688, 9.164], [1.772, 7.72, 9.369], [9.8, 5.058, 2.485], [7.896, 2.837, 2.066], [8.689, 7.496, 2.734], [4.907, 9.482, 2.871], [5.067, 6.68, 3.169], [7.127, 6.088, 9.272], [1.862, 10.292, 2.976], [9.681, 9.829, 2.185], [4.119, 1.63, 3.695], [1.269, 1.803, 9.055], [2.075, 0.755, 5.423], [3.771, 9.675, 0.153], [3.369, 8.288, 4.345], [9.143, 2.025, 5.84], [7.542, 5.353, 4.21], [5.472, 7.935, 0.615], [7.723, 9.942, 6.306], [0.005, 7.84, 0.683], [0.626, 8.166, 3.71], [2.306, 5.576, 6.372], [8.221, 4.228, 7.427], [7.094, 5.591, 1.515], [6.008, 10.356, 8.57], [9.097, 0.99, 0.247], [3.228, 3.921, 7.962], [10.246, 0.235, 4.54], [6.576, 7.827, 7.381], [1.256, 2.983, 6.435], [4.674, 10.269, 5.696], [10.031, 6.488, 8.92], [5.463, 3.856, 3.222], [9.963, 9.161, 8.846], [0.348, 2.838, 1.117], [7.72, 0.534, 3.631], [8.008, 8.415, 0.421], [8.763, 4.071, 10.31], [6.714, 2.11, 6.768], [0.832, 3.173, 3.991]], "Si": [[7.245, 8.362, 6.036], [9.221, 8.349, 1.517], [0.121, 7.888, 9.527], [3.691, 4.716, 6.566], [4.953, 8.123, 3.818], [8.242, 2.673, 7.106], [4.061, 3.27, 3.636], [0.399, 9.735, 3.372]], "Ta": [[10.216, 2.522, 9.818], [3.325, 0.06, 4.302], [5.384, 0.775, 7.137], [8.002, 1.045, 1.858], [1.228, 4.274, 2.118], [9.112, 6.266, 4.231], [3.44, 7.864, 10.482]], "Y": [[8.144, 10.194, 9.115], [1.717, 5.452, 8.778]]}}, "run_times": ["a learned potential's quench at 7 K/ps in LAMMPS, 4 melts to a run, 4 runs (397 to 398 atoms): 3,334 to 3,990 s each on 4 vCPUs (AMD EPYC).", "a learned potential's quench of 6 small cells in LAMMPS (81 atoms): 192 s on 4 vCPUs (Intel Xeon).", "r²SCAN relaxation, 6 runs (79 to 84 atoms): 42 to 135 s each on 16 vCPUs (AMD EPYC, Intel Xeon).", "r²SCAN single point, 6 runs (79 to 84 atoms): 6 to 27 s each on 16 vCPUs (AMD EPYC, Intel Xeon).", "HSE06 single point, 6 runs (79 to 84 atoms): 12 to 38 s each on 16 vCPUs (AMD EPYC, Intel Xeon)."]}